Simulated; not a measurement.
{"material": "amorphous Si₅₃Al₄₁Ti₆ oxynitride with 26% N", "family": "silicate, aluminate and oxynitride glasses", "design": {"Al": 41, "Mg": 0, "Sr": 0, "La": 0, "Y": 0, "Sc": 0, "Ta": 0, "Ti": 6, "nitrogen": 26}, "nominal_atomic_percent": {"Si": 20.48, "Al": 15.84, "Ti": 2.32, "O": 45.41, "N": 15.96}, "method": "One small cell of this glass, which a learned potential quenched from the melt. r²SCAN in the DFT code relaxed the atoms without spin, in a cell whose volume the potential had set, and HSE06 was run on the result. A gap lies between a cell's highest filled and lowest empty levels at Γ, so tail and defect states count. The formation energy is from the elements' crystals and O₂ and N₂ molecules, with no correction. The quench is many orders of magnitude faster than any real melt's, and the glass has no hydrogen or pores, so a deposited film may be denser or lighter. This composition may crystallise, unmix or lose nitrogen when it is really melted.", "check_against_measurements": "None of these values has been checked against measurements.", "atoms_in_the_cell": {"Al": 13, "N": 13, "O": 38, "Si": 17, "Ti": 2}, "shows_crystalline_order": false, "formation_energy_ev_per_atom": -2.438, "r2scan_gap_ev": 2.807, "hse06_gap_ev": 4.008, "relaxation": {"converged": true, "steps": 6, "energy_change_ev": -0.154, "largest_force_left_ev_per_angstrom": 0.029}, "structure_from_the_learned_potential": {"cubic_cell_side_angstrom": 10.107, "positions_angstrom": {"Al": [[4.168, 2.477, 1.51], [3.991, 3.188, 5.555], [4.39, 9.864, 7.965], [6.826, 8.509, 9.771], [3.022, 3.521, 8.911], [6.718, 3.112, 3.225], [8.913, 9.823, 7.116], [1.609, 3.225, 6.645], [4.814, 7.333, 7.163], [6.435, 7.378, 4.276], [3.913, 10.078, 5.062], [6.126, 2.194, 9.718], [6.57, 5.078, 6.338]], "N": [[1.13, 4.972, 6.693], [4.923, 3.572, 2.798], [0.901, 1.537, 6.336], [2.149, 5.068, 9.319], [0.636, 8.137, 3.187], [0.216, 6.612, 8.689], [5.245, 6.523, 3.129], [5.98, 8.529, 1.335], [9.917, 0.378, 8.479], [4.767, 1.539, 5.607], [8.396, 5.615, 6.813], [9.323, 9.708, 5.123], [10.044, 4.985, 4.263]], "O": [[5.569, 1.19, 8.206], [6.896, 4.251, 9.917], [7.51, 6.751, 9.358], [0.974, 3.492, 2.368], [7.356, 4.519, 4.233], [8.286, 7.023, 4.008], [5.169, 6.164, 0.393], [7.195, 1.423, 3.753], [8.266, 5.495, 1.902], [7.865, 1.931, 9.56], [1.574, 2.507, 8.579], [3.357, 3.439, 7.168], [5.579, 1.355, 1.178], [3.337, 7.685, 1.555], [2.195, 9.81, 4.96], [0.614, 1.233, 3.477], [2.614, 1.703, 1.623], [6.012, 6.833, 5.864], [0.096, 7.246, 5.743], [3.096, 6.868, 7.428], [4.756, 4.716, 5.137], [8.112, 9.59, 0.126], [9.559, 4.316, 10.103], [10.087, 1.307, 0.938], [4.485, 9.021, 6.38], [7.383, 0.717, 6.336], [4.467, 9.9, 3.388], [5.397, 8.491, 8.615], [4.413, 3.036, 9.899], [0.794, 6.135, 1.312], [6.867, 9.115, 4.128], [8.246, 8.316, 7.623], [6.49, 3.299, 6.738], [7.853, 3.037, 1.899], [5.626, 5.647, 7.919], [2.281, 3.337, 4.795], [2.701, 5.377, 3.348], [2.702, 0.178, 8.219]], "Si": [[8.726, 6.807, 8.04], [0.862, 0.575, 4.938], [1.055, 1.864, 2.032], [8.222, 4.187, 0.868], [1.805, 6.01, 7.901], [1.303, 1.003, 7.962], [4.911, 7.249, 1.609], [6.036, 1.771, 6.685], [6.213, 5.664, 9.406], [0.625, 5.47, 9.954], [9.003, 0.807, 9.885], [9.897, 5.616, 5.944], [7.718, 0.254, 4.744], [8.548, 5.399, 3.501], [9.687, 8.051, 4.433], [4.477, 5.052, 3.54], [1.444, 4.271, 3.713]], "Ti": [[1.834, 7.087, 2.411], [5.9, 10.035, 2.419]]}}, "structure_relaxed_by_dft": {"cubic_cell_side_angstrom": 10.107, "positions_angstrom": {"Al": [[4.17, 2.469, 1.498], [3.946, 3.188, 5.55], [4.372, 9.855, 7.951], [6.831, 8.521, 9.781], [3.013, 3.505, 8.911], [6.712, 3.1, 3.199], [8.925, 9.838, 7.109], [1.57, 3.221, 6.682], [4.806, 7.329, 7.163], [6.437, 7.362, 4.288], [3.942, 10.081, 5.042], [6.125, 2.178, 9.703], [6.611, 5.078, 6.38]], "N": [[1.15, 4.981, 6.695], [4.918, 3.573, 2.783], [0.89, 1.528, 6.331], [2.149, 5.06, 9.313], [0.683, 8.111, 3.228], [0.234, 6.629, 8.677], [5.232, 6.526, 3.145], [5.97, 8.522, 1.343], [9.918, 0.364, 8.489], [4.774, 1.558, 5.572], [8.407, 5.624, 6.832], [9.335, 9.692, 5.113], [10.036, 4.991, 4.291]], "O": [[5.569, 1.181, 8.18], [6.898, 4.273, 9.959], [7.519, 6.765, 9.356], [0.958, 3.491, 2.387], [7.346, 4.503, 4.227], [8.28, 7.005, 4.046], [5.17, 6.177, 0.398], [7.2, 1.392, 3.718], [8.286, 5.496, 1.927], [7.86, 1.929, 9.517], [1.547, 2.512, 8.573], [3.337, 3.413, 7.167], [5.598, 1.362, 1.175], [3.324, 7.681, 1.562], [2.228, 9.844, 4.932], [0.603, 1.232, 3.467], [2.596, 1.724, 1.607], [6.023, 6.815, 5.881], [0.107, 7.256, 5.787], [3.099, 6.882, 7.434], [4.709, 4.714, 5.137], [8.083, 9.626, 0.157], [9.558, 4.328, 10.088], [10.072, 1.34, 0.927], [4.5, 9.018, 6.365], [7.397, 0.723, 6.31], [4.494, 9.897, 3.343], [5.399, 8.504, 8.623], [4.418, 3.011, 9.878], [0.743, 6.156, 1.293], [6.846, 9.108, 4.146], [8.255, 8.331, 7.609], [6.51, 3.296, 6.754], [7.879, 3.034, 1.898], [5.625, 5.622, 7.941], [2.244, 3.319, 4.803], [2.685, 5.361, 3.335], [2.708, 0.197, 8.186]], "Si": [[8.743, 6.83, 8.039], [0.888, 0.591, 4.921], [1.041, 1.873, 2.026], [8.239, 4.203, 0.886], [1.818, 6.017, 7.906], [1.299, 1.002, 7.968], [4.882, 7.252, 1.62], [6.027, 1.777, 6.668], [6.227, 5.669, 9.43], [0.626, 5.482, 9.938], [9.003, 0.811, 9.873], [9.913, 5.617, 5.966], [7.724, 0.246, 4.728], [8.543, 5.393, 3.521], [9.723, 8.033, 4.456], [4.467, 5.043, 3.546], [1.423, 4.261, 3.734]], "Ti": [[1.82, 7.045, 2.393], [5.933, 10.031, 2.403]]}}, "run_times": ["a learned potential's quench at 7 K/ps in LAMMPS, 4 melts to a run, 4 runs (399 to 401 atoms): 4,850 to 5,254 s each on 4 vCPUs (AMD EPYC).", "a learned potential's quench of 6 small cells in LAMMPS (80 atoms): 336 s on 4 vCPUs (AMD EPYC).", "r²SCAN relaxation, 6 runs (80 to 83 atoms): 13 to 75 s each on 16 vCPUs (AMD EPYC, Intel Xeon).", "r²SCAN single point, 6 runs (80 to 83 atoms): 6 to 19 s each on 16 vCPUs (AMD EPYC, Intel Xeon).", "HSE06 single point, 6 runs (80 to 83 atoms): 13 to 25 s each on 16 vCPUs (AMD EPYC, Intel Xeon)."]}